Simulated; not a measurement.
{"property": "how strain changes a point defect's energies", "host": "wurtzite ZnO", "formula": "ZnO", "defect": "Cr on a site of Zn", "symbol": "Cr_Zn", "method": "Plane-wave PAW DFT, in a supercell of 300 sites with one k-point at Γ, Gaussian smearing of 0.01 eV and no symmetry, at 0 K and without vibrations, dispersion or spin–orbit coupling. Each charge starts from its own lowest site, structure and spin, which a search of many sites, rebonded shapes and random moves had found in r²SCAN and HSE06, without strain. HSE06 relaxed the atoms to 0.005 eV/Å without strain, and to 0.01 at each strain of the series. DD-r²SCAN and r²SCAN each moved the atoms again, without strain. Each method has its own lattice and elastic constants, and its cutoff's middle is 510 eV in HSE06, 570 eV in DD-r²SCAN and 570 eV in r²SCAN. DD-r²SCAN is a dielectric-dependent global hybrid on r²SCAN, whose 23.1% of exact exchange is the inverse of r²SCAN's optical permittivity. Each relaxed cell was searched for lower electronic states, with an open shell's net spin held. A strained one starts from the unstrained structure and magnetic order, so another form may come lower under strain. Dipoles come from the stress less the perfect supercell's, averaged over the defect's own symmetry. Charged formation energies have Kumagai and Oba's correction, with r²SCAN's static permittivity and its slope in the strain. Their dipoles take the band edge's own slope, in place of the program's estimated offset.", "known_error": "Against measurements, and as a share of their mean size, HSE06 missed the volumes of 12 dopants in Si, Ge, GaAs and diamond by 20% on average, the pressure shifts of 16 levels in Si, Ge, GaAs and InP by 19%, and the traceless dipoles of 6 defects in Si and diamond by 26%, with every clear sign right. Most of those levels' shifts are largely the band's own. No other host was checked, and so no oxide or nitride.", "definitions": "Strain and stress are positive in tension. The conventional cell's a lies along x and its b in the plane of x and y, and tensors are listed as xx, yy, zz, yz, xz and xy. The elastic dipole is minus the formation energy's slope in the strain, with the atoms' chemical potentials fixed. The relaxation volume is that energy's slope in the pressure, where 1 Å³ is 6.24 meV/GPa. It's the crystal's change of volume at a fixed number of sites. An atom's listed neighbours are only its nearest, and may leave out bonds that are over about a tenth longer. A charged defect's values depend on where its electrons go, and have the Fermi level tied to the valence band's top unless they name the conduction band. Where a strain splits either edge, dipoles and slopes take its mean, while the series takes the highest valence state and the lowest conduction one. Under biaxial strain the crystal is a film on the named plane with a free face, and under uniaxial stress a bar along the named direction with free sides, both by linear elasticity. Slopes are for the printed orientation under each equivalent plane or direction. The series takes at each sign the one that lowers the energy most, as if the defect could turn. Each charge is oriented and turned by itself, so the difference of two charges' printed slopes needn't be a level's. The values hold only for the printed form and its copies under the host's symmetry. Any form on an unlike site or along an unlike bond (basal instead of along c, or the reverse) wasn't strained, though it can lie close in energy and have slopes of the other sign.", "notes": [], "host_crystal": {"space_group": "P6_3mc", "a_b_c_Å": {"HSE06": [3.249, 3.249, 5.221], "DD-r²SCAN": [3.226, 3.226, 5.176], "r²SCAN": [3.236, 3.236, 5.211]}, "volume_per_atom_Å3": {"HSE06": 11.94, "DD-r²SCAN": 11.66, "r²SCAN": 11.81}, "bulk_modulus_GPa": {"HSE06": 145, "DD-r²SCAN": 158, "r²SCAN": 150}, "elastic_constants_in_HSE06_GPa": {"C11": 213, "C12": 121, "C13": 105, "C33": 219, "C44": 43, "C66": 46}, "band_gap_eV": {"HSE06": 2.52, "DD-r²SCAN": 3.41, "r²SCAN": 1.26}, "gap_under_pressure_meV_per_GPa": {"HSE06": 16.1, "DD-r²SCAN": 15.4, "r²SCAN": 10.3}, "dipole_to_add_per_unit_charge_for_the_conduction_band_in_HSE06_eV": [1.6, 1.6, 3.6, 0.0, 0.0, 0.0]}, "states": [{"charge": 2, "net_spin_μB": 2, "structure_in_HSE06": {"point_group_within_0.04_Å": "3m", "in_words": "One Cr has 4 O at 1.78 to 1.79 Å, and lies on a site of Zn, which in the perfect crystal has 4 neighbours at a mean 1.98 Å. The largest moments, in μB, are 1.82 on Cr.", "nearest_atoms_Å": ["Cr 0.00 0.00 0.00", "O 0.00 1.69 -0.55", "O -1.47 -0.85 -0.55", "O 0.00 0.00 1.79", "O 1.47 -0.85 -0.55"]}, "Bader_charges_and_volumes_in_HSE06": "Cr +2.05 e and 8.1 Å³; the perfect host's O -1.31 e and 13.4 Å³; the perfect host's Zn +1.31 e and 10.4 Å³", "elastic_dipole_eV": {"HSE06": [6.0, 6.0, 3.4, 0.0, 0.0, 0.0], "DD-r²SCAN": [6.2, 6.2, 3.6, 0.0, 0.0, 0.0], "r²SCAN": [6.5, 6.5, 4.2, 0.0, 0.0, 0.0]}, "relaxation_volume_Å3": {"HSE06": 5.6, "DD-r²SCAN": 5.4, "r²SCAN": 6.1}, "relaxation_volume_with_the_Fermi_level_at_the_conduction_band_Å3": {"HSE06": 10.8, "DD-r²SCAN": 10.3, "r²SCAN": 9.4}, "slopes_of_the_formation_energy": {"meV_per_%_of_biaxial_strain": {"(0 0 1)": {"HSE06": -88, "DD-r²SCAN": -88, "r²SCAN": -87}}, "meV_per_%_of_strain_under_uniaxial_stress": {"[1 0 0], [1 1 0], [0 1 0]": {"HSE06": -25, "DD-r²SCAN": -24, "r²SCAN": -23}}}}, {"charge": 1, "net_spin_μB": 3, "structure_in_HSE06": {"point_group_within_0.04_Å": "m", "in_words": "One Cr has 4 O at 1.88 to 1.92 Å, and lies on a site of Zn, which in the perfect crystal has 4 neighbours at a mean 1.98 Å. The largest moments, in μB, are 2.71 on Cr.", "nearest_atoms_Å": ["Cr 0.00 0.00 0.00", "O 0.00 1.81 -0.53", "O 0.00 0.02 1.89", "O -1.65 -0.83 -0.52", "O 1.66 -0.83 -0.52"]}, "Bader_charges_and_volumes_in_HSE06": "Cr +1.85 e and 9.4 Å³", "elastic_dipole_eV": {"HSE06": [4.9, 1.2, -0.7, -0.1, 0.0, 0.0], "DD-r²SCAN": [5.4, 1.7, -0.7, 0.0, 0.0, 0.0], "r²SCAN": [5.4, 1.7, -0.3, 0.0, 0.0, 0.0]}, "relaxation_volume_Å3": {"HSE06": 1.9, "DD-r²SCAN": 2.0, "r²SCAN": 2.3}, "relaxation_volume_with_the_Fermi_level_at_the_conduction_band_Å3": {"HSE06": 4.5, "DD-r²SCAN": 4.5, "r²SCAN": 4.0}, "slopes_of_the_formation_energy": {"meV_per_%_of_biaxial_strain": {"(0 0 1)": {"HSE06": -68, "DD-r²SCAN": -79, "r²SCAN": -74}}, "meV_per_%_of_strain_under_uniaxial_stress": {"[1 0 0]": {"HSE06": -46, "DD-r²SCAN": -49, "r²SCAN": -47}, "[1 1 0], [0 1 0]": {"HSE06": -6, "DD-r²SCAN": -8, "r²SCAN": -6}}}}], "levels": [{"transition": "(+2/+1)", "above_the_valence_band_eV": {"HSE06": 1.48, "DD-r²SCAN": 1.6, "r²SCAN": 0.92}, "growth_of_its_distance_from_the_valence_band_meV_per_GPa": {"HSE06": -23, "DD-r²SCAN": -21, "r²SCAN": -23}, "growth_of_its_distance_from_the_conduction_band_meV_per_GPa": {"HSE06": 39, "DD-r²SCAN": 36, "r²SCAN": 33}}], "agreement_of_the_methods": "Each of the defect's volumes and slopes has 3 methods. Of the 10 that aren't close to zero, they agree on every sign, and their range is a median 11% of the largest size. They agree on the order of the charges' volumes.", "series_in_HSE06": {"hydrostatic_pressure": {"volume_change_%": [-1.5, 0.0, 1.5], "pressure_GPa": [2.25, 0.0, -2.1], "band_gap_eV": [2.559, 2.524, 2.489], "charge_+2": {"change_in_formation_energy_meV": [76, 0, -77], "the_same_at_the_conduction_band_meV": [145, 0, -147], "mean_distance_from_Cr_to_its_4_nearest_O_Å": [1.78, 1.784, 1.787]}, "charge_+1": {"change_in_formation_energy_meV": [26, 0, -25], "the_same_at_the_conduction_band_meV": [61, 0, -60], "mean_distance_from_Cr_to_its_4_nearest_O_Å": [1.896, 1.903, 1.909]}, "(+2/+1)_above_the_valence_band_eV": [1.434, 1.484, 1.536]}, "biaxial_strain_on_(0 0 1)": {"strain_%": [-2.0, -1.0, 0.0, 1.0, 2.0], "stress_GPa": [-4.88, -2.39, 0.0, 2.27, 4.43], "volume_change_per_unit_strain": 1.04, "band_gap_eV": [2.508, 2.519, 2.524, 2.523, 2.516], "rise_of_the_valence_top_beyond_its_mean_slope_meV": [2, 1, 0, 1, 3], "charge_+2": {"change_in_formation_energy_meV": [166, 87, 0, -93, -193], "the_same_at_the_conduction_band_meV": [134, 76, 0, -96, -209], "mean_distance_from_Cr_to_its_4_nearest_O_Å": [1.778, 1.781, 1.784, 1.787, 1.79]}, "charge_+1": {"change_in_formation_energy_meV": [130, 67, 0, -71, -146], "the_same_at_the_conduction_band_meV": [114, 62, 0, -72, -154], "mean_distance_from_Cr_to_its_4_nearest_O_Å": [1.892, 1.897, 1.903, 1.908, 1.915]}, "(+2/+1)_above_the_valence_band_eV": [1.448, 1.464, 1.484, 1.507, 1.531]}, "uniaxial_stress_along_[1 0 0]_unless_another_is_named": {"strain_%": [-1.0, 0.0, 1.0], "stress_GPa": [-1.33, 0.0, 1.3], "volume_change_per_unit_strain": 0.29, "band_gap_eV": [2.506, 2.524, 2.507], "rise_of_the_valence_top_beyond_its_mean_slope_meV": [17, 0, 16], "charge_+2": {"change_in_formation_energy_meV": [59, 0, 7], "the_same_at_the_conduction_band_meV": [22, 0, -27], "mean_distance_from_Cr_to_its_4_nearest_O_Å": [1.783, 1.784, 1.785]}, "charge_+1": {"direction": ["[1 1 0]", null, "[1 0 0]"], "change_in_formation_energy_meV": [19, 0, -30], "the_same_at_the_conduction_band_meV": [1, 0, -47], "mean_distance_from_Cr_to_its_4_nearest_O_Å": [1.901, 1.903, 1.904]}, "(+2/+1)_above_the_valence_band_eV": [1.444, 1.484, 1.447]}}, "run_times": ["HSE06 relaxation and search for lower states of the perfect supercell, in the DFT code (300 atoms): 42 s on one H200.", "HSE06 relaxation and search for lower states, in the DFT code, 2 runs (300 atoms): 55 to 83 s each on one H100.", "HSE06 relaxations and searches for lower states under strain of the perfect supercell, in the DFT code, 4 runs (300 atoms): 83 to 149 s each on one H200.", "HSE06 relaxations and searches for lower states under strain, in the DFT code, 2 runs (300 atoms): 369 to 583 s each on one H100.", "DD-r²SCAN relaxation and search for lower states of the perfect supercell, in the DFT code (300 atoms): 66 s on one H200.", "DD-r²SCAN relaxation and search for lower states, in the DFT code, 2 runs (300 atoms): 75 to 128 s each on one H100.", "r²SCAN relaxation and search for lower states of the perfect supercell, in the DFT code (300 atoms): 86 s on 32 vCPUs (AMD EPYC).", "r²SCAN relaxation and search for lower states, in the DFT code, 2 runs (300 atoms): 491 to 844 s each on 32 vCPUs (Intel Xeon)."]}